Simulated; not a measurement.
{"series": "In clusters on bare wurtzite ZnO(10-10)", "what_changes": "the number of atoms", "about": "These values are gathered from the members' own records, and the series may have further members that aren't given here. A pair of members is compared in the methods that have both. The methods disagree on it if two put it in opposite orders, each by more than any stated margin, and it's otherwise too close to tell if one is within that margin. Signs are counted likewise. A percentage is null where the mean size is within the margin. Agreement between methods doesn't show that they're right.", "quantities": [{"quantity": "heaped less flat, for the whole cluster (positive if flat is lower), in eV", "methods_and_checks": ["Slab DFT in our DFT code, on the lowest flat and heaped clusters that a search with learned potentials and DFT found. Each semilocal method relaxed those, and any hybrid's or VASP's values are single points. A positive binding is a gain. One that breaks or much stretches a bond of the slab counts as reacted, and is used only where no other was found, or where most clusters react. A cluster is heaped if an atom sits on top of others, or stands over 1.2 Å above one and clearly further from the slab, so an upright one counts. Any other is called flat, and can be tilted, puckered or even three-dimensional. Either may be a saddle. This method missed our own marks against measurements. In r²SCAN+rVV10, dimers' binding on metals had a median error of 47% (0.09 eV; always guessing the measured median gives 34%), too strong in 6 of 14, with the right sign in 10 of 11 changes over 0.1 eV. Lone atoms' binding, nearly all on metals, had a median error of 26% (0.53 eV; always guessing the measured median gives 15%), too strong in 21 of 26, with the right sign in 48 of 62 changes over 0.1 eV. Whether the flat cluster of six is the lower gave the observed wetting in 50 of 59 pairs, and wrongly said 'wets' in 9 and 'does not wet' in 0, while guessing that metals alone are wetted gets 50. No nitride, silica or passivated face was among these. The search can miss a form's lowest cluster, and the slab, its mesh or a sheet's cell can be too small. A search of twice the effort from another seed, on 25 random pairs whose surface mostly stays intact, ended over 0.1 eV lower for 8 of 129 structures and as much higher for 1 (by at most 1.2 eV, or 11% of that one's binding against free atoms). It found 6 forms that the first hadn't, and missed 3. With a denser mesh (and a metal one layer thicker) or a wider sheet, the binding per atom of 12 clusters of four against free atoms moved by at most 0.09 eV (2%). Heaped less flat moved by at most 0.11 eV (10% of its mean size), but for one case whose new search missed the lowest heap, by 2.0 eV."], "members": [{"member": "2 atoms", "note": "Its own record lists doubts.", "r²SCAN+rVV10": 1.28, "PBEsol": 1.07, "rev-vdW-DF2": 1.06, "HSE06+D3(BJ)": 1.36}, {"member": "3 atoms", "note": "Its own record lists doubts.", "r²SCAN+rVV10": 0.95}, {"member": "4 atoms", "note": "Its own record lists doubts.", "r²SCAN+rVV10": 0.96, "PBEsol": 0.8, "rev-vdW-DF2": 0.86, "HSE06+D3(BJ)": 0.91}], "agreement": {"margin": 0.05, "all methods": {"on_each_member's_sign": {"agree": 2, "disagree": 0}, "on_each_pair's_order": {"agree": 1, "disagree": 0}}, "PBEsol against r²SCAN+rVV10": {"on_each_member's_sign": {"agree": 2, "disagree": 0}, "on_each_pair's_order": {"agree": 1, "disagree": 0}, "mean_difference": -0.185, "mean_absolute_difference_as_percent_of_the_mean_size": 16.5, "mean_absolute_difference_in_changes_between_members_as_percent_of_their_mean_size": 15.6}, "rev-vdW-DF2 against r²SCAN+rVV10": {"on_each_member's_sign": {"agree": 2, "disagree": 0}, "on_each_pair's_order": {"agree": 1, "disagree": 0}, "mean_difference": -0.16, "mean_absolute_difference_as_percent_of_the_mean_size": 14.3, "mean_absolute_difference_in_changes_between_members_as_percent_of_their_mean_size": 37.5}, "HSE06+D3(BJ) against r²SCAN+rVV10": {"on_each_member's_sign": {"agree": 2, "disagree": 0}, "on_each_pair's_order": {"agree": 1, "disagree": 0}, "mean_difference": 0.015, "mean_absolute_difference_as_percent_of_the_mean_size": 5.8, "mean_absolute_difference_in_changes_between_members_as_percent_of_their_mean_size": 40.6}}}, {"quantity": "binding of the last atom, against a lone adatom, in eV", "methods_and_checks": ["Slab DFT in our DFT code, on the lowest flat and heaped clusters that a search with learned potentials and DFT found. Each semilocal method relaxed those, and any hybrid's or VASP's values are single points. A positive binding is a gain. One that breaks or much stretches a bond of the slab counts as reacted, and is used only where no other was found, or where most clusters react. A cluster is heaped if an atom sits on top of others, or stands over 1.2 Å above one and clearly further from the slab, so an upright one counts. Any other is called flat, and can be tilted, puckered or even three-dimensional. Either may be a saddle. This method missed our own marks against measurements. In r²SCAN+rVV10, dimers' binding on metals had a median error of 47% (0.09 eV; always guessing the measured median gives 34%), too strong in 6 of 14, with the right sign in 10 of 11 changes over 0.1 eV. Lone atoms' binding, nearly all on metals, had a median error of 26% (0.53 eV; always guessing the measured median gives 15%), too strong in 21 of 26, with the right sign in 48 of 62 changes over 0.1 eV. Whether the flat cluster of six is the lower gave the observed wetting in 50 of 59 pairs, and wrongly said 'wets' in 9 and 'does not wet' in 0, while guessing that metals alone are wetted gets 50. No nitride, silica or passivated face was among these. The search can miss a form's lowest cluster, and the slab, its mesh or a sheet's cell can be too small. A search of twice the effort from another seed, on 25 random pairs whose surface mostly stays intact, ended over 0.1 eV lower for 8 of 129 structures and as much higher for 1 (by at most 1.2 eV, or 11% of that one's binding against free atoms). It found 6 forms that the first hadn't, and missed 3. With a denser mesh (and a metal one layer thicker) or a wider sheet, the binding per atom of 12 clusters of four against free atoms moved by at most 0.09 eV (2%). Heaped less flat moved by at most 0.11 eV (10% of its mean size), but for one case whose new search missed the lowest heap, by 2.0 eV."], "members": [{"member": "2 atoms", "note": "Its own record lists doubts.", "r²SCAN+rVV10": -0.19, "PBEsol": -0.51, "rev-vdW-DF2": -0.59, "HSE06+D3(BJ)": 0.19}, {"member": "3 atoms", "note": "Its own record lists doubts.", "r²SCAN+rVV10": 0.24}, {"member": "4 atoms", "note": "Its own record lists doubts.", "r²SCAN+rVV10": 0.35}]}]}